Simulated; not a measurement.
{"formula": "Mg2Cu3In", "space_group": "P6_3/mmc", "property": "plasma frequency and Fermi velocity", "method": {"name": "r²SCAN", "program": "The DFT code and BoltzTraP2 26.3.1", "known_error": "In our tests on 28 metals, its plasma frequencies missed the measured ones by 13% in the median and were mostly too high, most of all in the magnets Fe and FeSn, at 1.7 and 2.6 times the measured."}, "notes": ["BoltzTraP2 interpolated the bands from 222 irreducible k-points. The sums over the Fermi surface are at 300 K, without spin–orbit coupling. The plasma frequency is Drude's, unscreened. All electrons are taken to have one mean free path λ, which isn't calculated. Correlations that make electrons heavier are left out."], "values": {"plasma_frequency_eV": 5.32, "rms_fermi_velocity_1e5_m_per_s": 8.58, "resistivity_times_mean_free_path_1e-16_ohm_m2": 15.8, "lowest_plasma_frequency_eV": 5.02, "highest_plasma_frequency_eV": 5.88, "resistivity_times_mean_free_path_along_best_axis_1e-16_ohm_m2": 12.6, "resistivity_times_mean_free_path_along_worst_axis_1e-16_ohm_m2": 18.0}, "structure": {"cell": {"a": 5.172, "c": 8.28}, "sites": [["Mg", "4f", "1/3", "2/3", 0.0661], ["Cu", "6h", 0.8237, 0.6474, 0.25], ["In", "2a", 0, 0, 0]], "relaxed_in": "r²SCAN", "starting_structure": "a guess, made by putting other elements into another crystal's structure, and relaxing or resizing it with learned potentials"}, "ground_state": {"method": "r²SCAN", "program": "dft", "energy_above_hull_meV_per_atom": 0, "magnetic_order": "none"}, "notes_on_the_results": {"notes": ["The plasma frequency is 5.02 eV in the ab plane and 5.88 along c, with a root mean square of 5.32. On their own k-mesh, these sums have 0.24 states per eV and atom at the Fermi level.", "The resistivity times λ is 18.0 × 10⁻¹⁶ Ω m² in the ab plane and 12.6 along c, with a harmonic mean of 15.8."]}, "run_times": {"this_property": ["r²SCAN single point with band energies (12 atoms, 320 k-points, bands at 48 k-points): 20 s on 4 vCPUs (AMD EPYC).", "r²SCAN single point with band energies, 4 runs (12 atoms, 320 k-points): from 9 s (bands at 105 k-points) to 26 s (bands at 320 k-points) on 16 vCPUs, summing to 61 s.", "BoltzTraP2, band interpolation and Boltzmann transport, 3 runs (12 atoms, 4 bands): from 11 s (48 irreducible k-points) to 18 s (222 irreducible k-points) on 4 vCPUs (AMD EPYC), summing to 40 s.", "Together these used 20 vCPU-minutes."]}}